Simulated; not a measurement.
{"material": "R-3m YOF(0001) on Fm-3m Mg₂Si(111)", "family": "junctions of semiconductors and insulators", "design": {"substrate": "Mg2Si", "film": "YOF", "fit": 1}, "method": "One abrupt interface between two stoichiometric slabs in vacuum, at 0 K, with the film strained to the substrate. Indices are on the axes of each space group's standard setting. Each crystal was relaxed beforehand in r²SCAN+rVV10 in VASP. The learned potential PET-MAD ranked its faces and endings, and with D3 chose the arrangement, and but for magnetic metals and some other magnets set the film's thinning and inner displacements and each slab's far face, which DFT holds as they are. r²SCAN+rVV10 in our DFT code (PAW, 480 eV, dipole correction) relaxed up to 6 Å on each side of the interface, and the same atoms of each slab alone, for up to three pairs of endings. The values are those of the pair with the highest work of separation less the cost of its two cuts, which is the potential's less what the bare slabs gain in DFT. Band edges are those of the unstrained bulk crystals in HSE06, plus any spin–orbit shift from r²SCAN in VASP, lined up by the atoms' potentials in each slab's middle, and followed to the interface along any field there.", "check_against_measurements": {"summary": "The valence offsets were compared with published measurements on 103 pairs, whatever face was measured, and the conduction offsets on 40, many of them derived from measured gaps. They were 0.91 and 0.93 eV off (root mean square). Half of the valence offsets were within 0.38 eV, but 19 missed by over 1 eV, and the worst by 3.9 eV. Sorted afterwards, those with a face that is said to be made neutral by a partly filled plane, or with a warning of a field, did no better than predicting no change, and those with a gap of over 6 eV were about 1.2 eV off. The work and the dipole are unchecked. About a fifth of the library was added after this comparison: most of its magnets, ordered alloys and semimetals, every crystal of over 24 atoms, and those with Pr, Nd or a noble gas.", "properties": {"valence offset": {"bar": "missed, with a mean error in a change of 0.92 eV, against a bar of 0.35 and 1.76 for predicting no change", "least_change_taken_as_resolved": "0.95 eV"}, "conduction offset": {"bar": "missed, with a mean error in a change of 0.70 eV, against a bar of 0.35 and 1.42 for predicting no change", "least_change_taken_as_resolved": "0.95 eV"}}}, "known_limit": "Our DFT code often warns that a k-mesh, which is shifted off Γ, lacks the crystal's symmetry. For 107 bulk crystals with that warning, the HSE06 gaps were within 0.1 eV of VASP's. Its effect on the slabs is untested.", "warnings": ["Nothing tests how far the two crystals would react in time, or whether this interface could be grown. Other faces, endings or oxygen contents can give very different values."], "substrate": {"formula": "Mg2Si", "space_group": "Fm-3m", "lattice_lengths_A": [6.322, 6.322, 6.322], "face": "(111)", "cells_in_the_ending": 1, "outer_planes_before_relaxing": "Mg, Si at 0.9 Å, Mg at 1.8 Å", "on_the_relaxed_bare_face": "each element's outermost atom lies at a depth of 0.0 Å for Mg and 0.7 Å for Si", "hse06_gap_eV": 0.54, "r2scan_rvv10_gap_without_spin_orbit_coupling_eV": 0.4, "spin_orbit_coupling_included": false, "bare_ionisation_energy_eV": 3.44, "bare_electron_affinity_eV": 2.9}, "film": {"formula": "YOF", "space_group": "R-3m", "lattice_lengths_A": [3.786, 3.786, 18.832], "face": "(0001)", "cells_in_the_ending": 1, "outer_planes_before_relaxing": "F, Y at 1.0 Å, O at 1.6 Å", "on_the_relaxed_bare_face": "each element's outermost atom lies at a depth of 0.0 Å for F, 1.0 Å for Y and 1.6 Å for O", "note": "The lattice lengths are the unstrained crystal's, and the bare levels the strained film's.", "hse06_gap_eV": 6.66, "r2scan_rvv10_gap_without_spin_orbit_coupling_eV": 5.47, "spin_orbit_coupling_included": true, "bare_ionisation_energy_eV": 7.44, "bare_electron_affinity_eV": 0.78}, "fit": "4 cells of YOF(0001) on 3 of Mg₂Si(111), with [11-20] along [1-21], in 51.9 Å² and 135 atoms; the film is strained by +2.2% and +2.2% in the plane and −2.0% along its normal", "values": {"valence_offset_eV": -5.27, "conduction_offset_eV": 0.85, "work_of_separation_J_per_m2": 0.5, "shortest_distance_across_A": 2.07, "interface_dipole_eV": -1.27, "alignment": "straddling (type I), with the lower conduction edge in Mg₂Si and the higher valence edge in Mg₂Si"}, "standard_errors": {}, "definitions": {"valence_offset_eV": "The film's valence edge less the substrate's.", "conduction_offset_eV": "The film's conduction edge less the substrate's.", "work_of_separation_J_per_m2": "The energy to part the interface into two relaxed slabs, with the film still strained.", "shortest_distance_across_A": "The shortest distance between an atom of the substrate and one of the film.", "interface_dipole_eV": "How far joining raises the film's levels against the substrate's, from where a common vacuum level puts them."}, "search": ["the learned potential PET-MAD, with D3's dispersion, relaxed 32 placings, and has a work of separation of 0.94 J/m² for this one", "Mg₂Si ends, before relaxing and in one cell of its face, in Mg, Si at 0.9 Å, Mg at 1.8 Å", "YOF ends, before relaxing and in one cell of its face, in F, Y at 1.0 Å, O at 1.6 Å"], "other_endings": [], "bonding": "shortest distance across 2.07 Å (F–Mg, the film's atom first); contacts within 1.17 times their covalent radii and 0.7 Å of both atoms' shortest: F–Mg 5.8 per nm² at 2.07–2.08 Å", "structure": {"cell_A": [[0.0, 7.743, 0.0], [-6.705, -3.871, 0.0], [0.0, 0.0, 56.0]], "symbols": "Mg Si Mg Mg Si Mg Mg Si Mg Mg Si Mg Mg Si Mg Mg Si Mg Mg Si Mg Mg Si Mg Mg Si Mg Mg Si Mg Mg Si Mg Mg Si Mg Mg Si Mg Mg Si Mg Mg Si Mg Mg Si Mg Mg Si Mg Mg Si Mg Mg Si Mg Mg Si Mg Mg Si Mg F Y O O Y F F Y O O Y F F Y O O Y F F Y O O Y F F Y O O Y F F Y O O Y F F Y O O Y F F Y O O Y F F Y O O Y F F Y O O Y F F Y O O Y F F Y O O Y F", "substrate_atoms": 63, "positions_from_the_learned_potential_A": [[-4.47, 2.58, 6.59], [-4.47, 0.0, 7.27], [-2.23, 1.29, 8.26], [-4.47, 0.0, 10.04], [-2.23, 1.29, 10.97], [-4.47, 2.58, 11.87], [-2.24, 1.29, 13.69], [-4.47, 2.58, 14.61], [-4.47, -0.0, 15.52], [-4.47, 2.58, 17.34], [-4.47, -0.0, 18.26], [-2.24, 1.29, 19.17], [-4.47, -0.0, 20.99], [-2.24, 1.29, 21.91], [-4.47, 2.58, 22.82], [-2.24, 1.29, 24.64], [-4.47, 2.58, 25.54], [-4.45, -0.02, 26.5], [-4.47, 2.58, 28.27], [-4.43, -0.05, 29.2], [-2.29, 1.4, 30.05], [-6.71, -1.29, 6.59], [-6.71, -3.87, 7.27], [-4.47, -2.58, 8.26], [-6.7, 3.87, 10.04], [-4.47, -2.58, 10.97], [-0.0, 2.58, 11.87], [-4.47, -2.58, 13.69], [-6.71, -1.29, 14.61], [0.0, 0.0, 15.52], [-6.71, -1.29, 17.34], [0.0, 0.0, 18.26], [-4.47, -2.58, 19.17], [0.0, 0.0, 20.99], [-4.47, 5.16, 21.91], [-6.71, -1.29, 22.82], [-4.47, 5.16, 24.64], [-0.0, 2.58, 25.53], [-0.03, -0.0, 26.5], [-0.0, 2.58, 28.3], [-0.06, -0.01, 29.2], [-4.55, 5.06, 30.06], [-2.23, -1.29, 6.59], [-2.23, 3.87, 7.27], [-6.7, 1.29, 8.26], [-2.23, 3.87, 10.04], [-6.7, 1.29, 10.97], [-2.24, 6.45, 11.87], [-0.0, 5.16, 13.69], [-2.24, 6.45, 14.61], [-2.24, 3.87, 15.52], [-2.24, 6.45, 17.34], [-2.24, 3.87, 18.26], [-0.0, 5.16, 19.17], [-2.24, 3.87, 20.99], [0.0, 5.16, 21.91], [-2.24, 6.45, 22.82], [0.0, 5.16, 24.64], [-2.24, 6.45, 25.5], [-2.23, 3.89, 26.5], [-2.24, 6.45, 28.3], [-2.21, 3.93, 29.2], [-6.58, 1.28, 30.05], [-1.1, 4.52, 49.41], [-2.22, 6.45, 48.4], [-3.34, 4.52, 47.85], [-2.22, 6.45, 46.17], [-3.34, 0.65, 45.64], [-1.1, 4.52, 44.62], [-6.69, 2.58, 43.25], [-1.1, 4.52, 42.24], [-2.22, 6.46, 41.72], [-1.1, 4.52, 40.0], [-2.22, 6.45, 39.47], [-3.34, 4.52, 38.46], [-2.22, 6.45, 37.04], [-3.37, 0.64, 36.12], [-1.06, 4.54, 35.52], [-6.64, 2.68, 33.83], [-1.09, 4.59, 33.34], [-2.22, 6.45, 32.39], [-1.1, 0.65, 49.41], [-2.22, 2.58, 48.4], [-3.34, 0.65, 47.85], [-2.22, 2.58, 46.17], [-3.34, 4.52, 45.64], [-1.1, 0.65, 44.62], [-6.69, -1.29, 43.25], [-1.1, 0.65, 42.24], [-2.22, 2.58, 41.72], [-1.1, 0.65, 40.0], [-2.22, 2.58, 39.47], [-3.34, 0.65, 38.46], [-2.21, 2.59, 37.04], [-3.32, 4.49, 36.12], [-1.15, 0.68, 35.52], [-6.69, -1.29, 33.71], [-1.18, 0.62, 33.34], [-2.34, 2.06, 31.93], [-4.45, 2.59, 49.41], [-5.57, 4.52, 48.4], [-6.69, 2.58, 47.85], [-5.57, 4.52, 46.17], [-6.69, -1.29, 45.64], [-4.46, 2.58, 44.62], [-3.34, 4.52, 43.25], [-4.45, 2.58, 42.24], [-5.57, 4.52, 41.72], [-4.46, 2.58, 40.0], [-5.57, 4.52, 39.47], [-6.69, 2.58, 38.46], [-5.59, -3.22, 37.04], [-6.69, -1.29, 36.08], [-4.46, 2.58, 35.55], [-3.28, 4.42, 33.83], [-4.46, 2.58, 33.33], [-5.08, 4.68, 31.93], [-4.45, -1.28, 49.41], [-5.57, 0.65, 48.4], [-6.69, -1.29, 47.85], [-5.57, 0.65, 46.17], [-6.69, 2.58, 45.64], [-4.46, -1.29, 44.62], [-3.34, 0.65, 43.25], [-4.45, -1.29, 42.24], [-5.57, 0.65, 41.72], [-4.46, -1.29, 40.0], [-5.57, 0.65, 39.47], [-6.69, -1.29, 38.46], [-5.57, 0.63, 37.04], [-6.68, 2.61, 36.12], [-4.46, -1.34, 35.52], [-3.45, 0.64, 33.83], [-4.4, -1.35, 33.34], [-5.97, 1.01, 31.93]], "relaxed_positions_A": [[-4.47, 2.58, 6.59], [-4.47, 0.0, 7.27], [-2.23, 1.29, 8.26], [-4.47, 0.0, 10.04], [-2.23, 1.29, 10.97], [-4.47, 2.58, 11.87], [-2.24, 1.29, 13.69], [-4.47, 2.58, 14.61], [-4.47, 0.0, 15.52], [-4.47, 2.58, 17.34], [-4.47, 0.0, 18.26], [-2.24, 1.29, 19.17], [-4.47, 0.0, 20.99], [-2.24, 1.29, 21.91], [-4.47, 2.58, 22.82], [-2.24, 1.29, 24.64], [-4.47, 2.58, 25.59], [-4.45, -0.02, 26.5], [-4.47, 2.58, 28.3], [-4.41, -0.06, 29.29], [-2.28, 1.41, 30.03], [-6.71, -1.29, 6.59], [-6.71, -3.87, 7.27], [-4.47, -2.58, 8.26], [-6.7, 3.87, 10.04], [-4.47, -2.58, 10.97], [0.0, 2.58, 11.87], [-4.47, -2.58, 13.69], [-6.71, -1.29, 14.61], [0.0, 0.0, 15.52], [-6.71, -1.29, 17.34], [0.0, 0.0, 18.26], [-4.47, -2.58, 19.17], [0.0, 0.0, 20.99], [-4.47, 5.16, 21.91], [-6.71, -1.29, 22.82], [-4.47, 5.16, 24.64], [0.0, 2.58, 25.57], [-0.03, -0.0, 26.5], [0.0, 2.58, 28.32], [-0.08, -0.01, 29.29], [-4.55, 5.06, 30.03], [-2.23, -1.29, 6.59], [-2.23, 3.87, 7.27], [-6.7, 1.29, 8.26], [-2.23, 3.87, 10.04], [-6.7, 1.29, 10.97], [-2.24, 6.45, 11.87], [0.0, 5.16, 13.69], [-2.24, 6.45, 14.61], [-2.24, 3.87, 15.52], [-2.24, 6.45, 17.34], [-2.24, 3.87, 18.26], [0.0, 5.16, 19.17], [-2.24, 3.87, 20.99], [0.0, 5.16, 21.91], [-2.24, 6.45, 22.82], [0.0, 5.16, 24.64], [-2.23, 6.45, 25.54], [-2.22, 3.9, 26.5], [-2.23, 6.45, 28.3], [-2.2, 3.95, 29.29], [-6.57, 1.27, 30.03], [-1.11, 4.52, 49.29], [-2.22, 6.45, 48.28], [-3.34, 4.52, 47.73], [-2.22, 6.45, 46.05], [-3.34, 0.65, 45.52], [-1.11, 4.52, 44.5], [-6.7, 2.58, 43.13], [-1.11, 4.52, 42.12], [-2.23, 6.45, 41.6], [-1.11, 4.52, 39.88], [-2.22, 6.45, 39.35], [-3.34, 4.52, 38.35], [-2.22, 6.45, 36.98], [-3.38, 0.64, 35.98], [-1.07, 4.54, 35.42], [-6.64, 2.68, 33.76], [-1.11, 4.57, 33.2], [-2.22, 6.45, 32.42], [-1.11, 0.65, 49.29], [-2.22, 2.58, 48.28], [-3.34, 0.64, 47.73], [-2.22, 2.58, 46.05], [-3.34, 4.52, 45.52], [-1.11, 0.65, 44.5], [-6.7, -1.29, 43.13], [-1.11, 0.65, 42.12], [-2.23, 2.58, 41.6], [-1.11, 0.64, 39.88], [-2.22, 2.58, 39.35], [-3.34, 0.65, 38.35], [-2.21, 2.59, 36.98], [-3.32, 4.49, 35.98], [-1.15, 0.67, 35.42], [-6.69, -1.29, 33.66], [-1.16, 0.62, 33.2], [-2.34, 2.13, 31.97], [-4.46, 2.58, 49.29], [-5.58, 4.51, 48.28], [-6.69, 2.58, 47.73], [-5.58, 4.52, 46.05], [-6.7, -1.29, 45.52], [-4.46, 2.58, 44.5], [-3.34, 4.52, 43.13], [-4.46, 2.58, 42.12], [-5.58, 4.52, 41.6], [-4.46, 2.58, 39.88], [-5.58, 4.52, 39.35], [-6.7, 2.58, 38.35], [-5.6, -3.22, 36.98], [-6.69, -1.29, 35.94], [-4.46, 2.58, 35.46], [-3.28, 4.42, 33.76], [-4.46, 2.58, 33.18], [-5.13, 4.64, 31.97], [-4.46, -1.29, 49.29], [-5.58, 0.64, 48.28], [-6.69, -1.29, 47.73], [-5.58, 0.64, 46.05], [-6.7, 2.58, 45.52], [-4.46, -1.29, 44.5], [-3.34, 0.64, 43.13], [-4.46, -1.29, 42.12], [-5.58, 0.65, 41.6], [-4.46, -1.29, 39.88], [-5.58, 0.65, 39.35], [-6.7, -1.29, 38.35], [-5.57, 0.63, 36.98], [-6.68, 2.61, 35.98], [-4.46, -1.34, 35.42], [-3.46, 0.64, 33.76], [-4.41, -1.32, 33.2], [-5.91, 0.98, 31.97]], "largest_force_eV_per_A": 0.057}, "run_times": ["structure search with the learned potential PET-MAD and D3 (135 atoms): 178 s on 16 vCPUs (AMD EPYC).", "r²SCAN+rVV10 potentials and edges of a bulk crystal in our DFT code, 2 runs (3 to 6 atoms): 5 to 11 s each on 16 vCPUs (AMD EPYC).", "HSE06 band edges of a bulk crystal in our DFT code, 2 runs (3 to 6 atoms): 7 to 9 s each on 16 vCPUs (AMD EPYC).", "r²SCAN+rVV10 relaxation of a slab in our DFT code, 3 runs (63 to 135 atoms): 79 to 1,010 s each on 16 vCPUs (Intel Xeon).", "r²SCAN+rVV10 single point of a slab in our DFT code, 3 runs (63 to 135 atoms): 19 to 171 s each on 16 vCPUs (AMD EPYC, Intel Xeon)."]}